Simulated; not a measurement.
{"formula": "Li2PtH4", "space_group": "I4/mmm", "property": "Bader charges", "method": {"name": "r²SCAN, with Bader's analysis of the density", "program": "our DFT code", "known_error": "In our tests on over 100 crystals, our DFT code's and VASP's mean charges of an element differed by 0.01 e in the median, and by about 0.3 e at most, in perchlorates, where our DFT code's match a calculation with all the electrons."}, "notes": ["A Bader charge is not an oxidation state: in a salt it's usually smaller, and in an alloy it also counts how the atoms share the space.", "Our own script averages the atoms' charges, and gives any maximum of the density on a bond between two like atoms of a non-metal or metalloid to those atoms.", "The values leave out spin–orbit coupling.", "The remaining notes are on the crystal's structure and ground state.", "The gap in r²SCAN is typically 20 to 30% too narrow, by our tests.", "With spin–orbit coupling a gap in r²SCAN is usually too narrow, so it needn't be nearer the real one than the gap without."], "values": {"mean_charges_e": {"Li": 0.9, "Pt": -0.4, "H": -0.35}, "mean_basin_volumes_Å3": {"Li": 3.6, "Pt": 26.6, "H": 8.1}}, "structure": {"cell": {"a": 4.784, "c": 5.772}, "sites": [["Li", "4d", 0, 0.5, 0.25], ["Pt", "2a", 0, 0, 0], ["H", "8h", 0.2422, 0.2422, 0]], "relaxed_in": "r²SCAN", "starting_structure": "a guess, made by putting other elements into another crystal's structure, and relaxing or resizing it with learned potentials"}, "ground_state": {"method": "r²SCAN", "program": "our DFT code", "energy_above_hull_meV_per_atom": 10, "magnetic_order": "none"}, "notes_on_the_results": {"notes": ["The remaining notes are on the crystal's structure and ground state.", "The crystal lies 10 meV per atom above another structure of this formula, one from our own calculations in space group P4/mmm."]}, "run_times": {"this_property": ["Our DFT code, r²SCAN single point with Bader charges (7 atoms, 576 k-points): 6 s on 4 vCPUs (Intel Xeon)."]}}